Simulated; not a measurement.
{"series": "Pairs of Sc on a site of Si with a defect between the sites in 4H-SiC, at the charge -1", "what_changes": "the partner", "about": "These values are gathered from the members' own records, and the series may have further members that aren't given here. A pair of members is compared in the methods that have both. The methods disagree on it if two put it in opposite orders, each by more than any stated margin, and it's otherwise too close to tell if one is within that margin. Signs are counted likewise. A percentage is null where the mean size is within the margin. Agreement between methods doesn't show that they're right.", "quantities": [{"quantity": "the relaxation volume with the Fermi level tied to the valence band's edge, in Å³", "methods_and_checks": ["Plane-wave PAW DFT, from supercells' stresses, with each method on its own lattice. Against measurements, and as a share of their mean size, HSE06 missed the volumes of 12 dopants in Si, Ge, GaAs and diamond by 20% on average, the pressure shifts of 16 levels in Si, Ge, GaAs and InP by 19%, and the traceless dipoles of 6 defects in Si and diamond by 26%, with every clear sign right. Most of those levels' shifts are largely the band's own. No other host was checked, and so no oxide or nitride."], "members": [{"member": "an interstitial C", "HSE06": 19.5, "DD-r²SCAN": 19.8, "r²SCAN": 19.8}, {"member": "an interstitial O", "HSE06": 19.8, "DD-r²SCAN": 19.9, "r²SCAN": 19.9}], "agreement": {"margin": 0.7, "all methods": {"on_each_member's_sign": {"agree": 2, "disagree": 0}, "on_each_pair's_order": {"agree": 0, "disagree": 0, "too_close_to_tell": 1}}, "DD-r²SCAN against HSE06": {"on_each_member's_sign": {"agree": 2, "disagree": 0}, "on_each_pair's_order": {"agree": 0, "disagree": 0, "too_close_to_tell": 1}, "mean_difference": 0.2, "mean_absolute_difference_as_percent_of_the_mean_size": 1.0, "mean_absolute_difference_in_changes_between_members_as_percent_of_their_mean_size": null}, "r²SCAN against HSE06": {"on_each_member's_sign": {"agree": 2, "disagree": 0}, "on_each_pair's_order": {"agree": 0, "disagree": 0, "too_close_to_tell": 1}, "mean_difference": 0.2, "mean_absolute_difference_as_percent_of_the_mean_size": 1.0, "mean_absolute_difference_in_changes_between_members_as_percent_of_their_mean_size": null}}}]}